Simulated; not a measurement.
{"formula": "Mg3AlSb3", "space_group": "Pnma", "property": "band gap", "method": {"name": "HSE06, without phonons or spin–orbit coupling, but for the values that name the coupling", "program": "dft", "known_error": "In our tests on 27 semiconductors to which it gave under 1 eV, HSE06 missed the measured gap by 0.2 eV on average."}, "notes": ["The change that spin–orbit coupling makes to the gap is from HSE06 made self-consistent with it.", "Coordinates of k are in the reciprocal axes of the conventional cell."], "caution": "The crystal's structure or ground state is in some doubt; see the notes after the results.", "values": {"band_gap_eV": 0.22, "gap_type": "indirect", "valence_top_at": "Γ", "conduction_bottom_at": "zone-boundary point k = (0, 0.5, 0.5)", "least_direct_gap_eV": 0.33, "least_direct_gap_at": "Γ", "band_gap_with_spin_orbit_eV": 0.19, "least_direct_gap_with_spin_orbit_eV": 0.3}, "structure": {"cell": {"a": 11.888, "b": 4.241, "c": 13.868}, "sites": [["Mg", "4c", 0.0563, 0.25, 0.1028], ["Mg", "4c", 0.2605, 0.25, 0.2839], ["Mg", "4c", 0.3363, 0.25, 0.0033], ["Al", "4c", 0.0621, 0.25, 0.7044], ["Sb", "4c", 0.0446, 0.25, 0.3692], ["Sb", "4c", 0.116, 0.25, 0.8931], ["Sb", "4c", 0.2686, 0.25, 0.6259]], "relaxed_in": "r²SCAN", "starting_structure": "a guess, made by putting other elements into another crystal's structure, and relaxing or resizing it with learned potentials"}, "ground_state": {"method": "r²SCAN", "program": "dft", "energy_above_hull_meV_per_atom": 104, "band_gap_eV": 0.2, "band_gap_with_spin_orbit_eV": 0.16, "magnetic_order": "none"}, "notes_on_the_results": {"notes": ["The coupling changes the ground state's gap by at most a third, and on average narrows its direct gaps by under a third of the least one, so the bands are taken not to be inverted by it.", "The remaining notes are on the crystal's structure and ground state.", "The ground state's band edges weren't searched for again with spin–orbit coupling, so its gap with that may be too wide."]}, "run_times": {"this_property": ["HSE06 single point with band energies, 6 runs (28 atoms): from 47 s (12 k-points, bands at 4 k-points) to 80 s (24 k-points, bands at 5 k-points) on 32 vCPUs, summing to 6.4 min.", "HSE06+SOC single point with band energies, 3 runs (28 atoms, 24 k-points): from 18 min (bands at 1 k-point) to 23 min (bands at 5 k-points) on 16 vCPUs (Intel Xeon), summing to 62 min.", "Together these used 20 vCPU-hours."]}}